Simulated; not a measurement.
{"series": "Adsorption of the dimethylaminosilanes on hydroxylated monoclinic HfO₂(-111), with 2.3 terminal OH and 2.3 bridging OH per nm², beyond DFT", "what_changes": "the number of amino groups", "about": "These values are gathered from the members' own records, and the series may have further members that aren't given here. A pair of members is compared in the methods that have both. The methods disagree on it if two put it in opposite orders, each by more than any stated margin, and it's otherwise too close to tell if one is within that margin. Signs are counted likewise. A percentage is null where the mean size is within the margin. Agreement between methods doesn't show that they're right.", "quantities": [{"quantity": "adsorption energy, in eV", "methods_and_checks": ["Plane-wave PAW DFT, with one adsorbate in a periodic slab's cell. A learned potential proposed the poses, r²SCAN+rVV10 relaxed the best, and the other functionals took its lowest structure, which they relaxed again on metals and left as it was elsewhere, so another form may be lower in them. Each value is for the lowest structure found in which the adsorbate stays whole, counted from the clean slab and the free adsorbate, and is negative for binding. A member that reacted in every start, or in effect in its lowest structure, is missing. Reactions weren't searched for and no barrier was calculated, so a member with no remark on a lower product may be only metastable too. Members can also differ in their cell, as each one's coverage shows, and unlike surfaces in their slab's thickness and in how fully they're ended. The methods beyond DFT are single points on r²SCAN+rVV10's structures. The RPA takes the whole slab and PBEsol's orbitals, and rSE adds renormalised single excitations. A CCSD(T)-corrected value is RPA+rSE's on the slab, or failing that r²SCAN+rVV10's, plus CCSD(T)'s difference from it on a capped cluster."], "members": [{"member": "SiH4", "note": "0.8 per nm²; Si bonded to the surface's O at 1.71 Å; in r²SCAN+rVV10 its class is unchecked against measurements; in RPA+rSE its class is unchecked against measurements", "RPA+rSE": -0.39, "RPA": -0.24, "r²SCAN+rVV10": -0.57, "rev-vdW-DF2": -0.28, "RPBE-D3": -0.11, "HSE06-D3": -0.71, "ωB97M-V": -0.48}, {"member": "SiH3(NMe2)", "note": "0.8 per nm²; H bonded to the surface's Hf at 2.08 Å; in r²SCAN+rVV10 its class is unchecked against measurements; in RPA+rSE its class is unchecked against measurements", "RPA+rSE": -1.46, "RPA": -1.19, "r²SCAN+rVV10": -1.53, "rev-vdW-DF2": -1.1, "RPBE-D3": -0.95, "HSE06-D3": -1.71, "ωB97M-V": -1.52}], "agreement": {"margin": 0.05, "all methods": {"on_each_member's_sign": {"agree": 2, "disagree": 0}, "on_each_pair's_order": {"agree": 1, "disagree": 0}}, "RPA against RPA+rSE": {"on_each_member's_sign": {"agree": 2, "disagree": 0}, "on_each_pair's_order": {"agree": 1, "disagree": 0}, "mean_difference": 0.21, "mean_absolute_difference_as_percent_of_the_mean_size": 22.7, "mean_absolute_difference_in_changes_between_members_as_percent_of_their_mean_size": 11.2}, "r²SCAN+rVV10 against RPA+rSE": {"on_each_member's_sign": {"agree": 2, "disagree": 0}, "on_each_pair's_order": {"agree": 1, "disagree": 0}, "mean_difference": -0.125, "mean_absolute_difference_as_percent_of_the_mean_size": 13.5, "mean_absolute_difference_in_changes_between_members_as_percent_of_their_mean_size": 10.3}, "rev-vdW-DF2 against RPA+rSE": {"on_each_member's_sign": {"agree": 2, "disagree": 0}, "on_each_pair's_order": {"agree": 1, "disagree": 0}, "mean_difference": 0.235, "mean_absolute_difference_as_percent_of_the_mean_size": 25.4, "mean_absolute_difference_in_changes_between_members_as_percent_of_their_mean_size": 23.4}, "RPBE-D3 against RPA+rSE": {"on_each_member's_sign": {"agree": 2, "disagree": 0}, "on_each_pair's_order": {"agree": 1, "disagree": 0}, "mean_difference": 0.395, "mean_absolute_difference_as_percent_of_the_mean_size": 42.7, "mean_absolute_difference_in_changes_between_members_as_percent_of_their_mean_size": 21.5}, "HSE06-D3 against RPA+rSE": {"on_each_member's_sign": {"agree": 2, "disagree": 0}, "on_each_pair's_order": {"agree": 1, "disagree": 0}, "mean_difference": -0.285, "mean_absolute_difference_as_percent_of_the_mean_size": 30.8, "mean_absolute_difference_in_changes_between_members_as_percent_of_their_mean_size": 6.5}, "ωB97M-V against RPA+rSE": {"on_each_member's_sign": {"agree": 2, "disagree": 0}, "on_each_pair's_order": {"agree": 1, "disagree": 0}, "mean_difference": -0.075, "mean_absolute_difference_as_percent_of_the_mean_size": 8.1, "mean_absolute_difference_in_changes_between_members_as_percent_of_their_mean_size": 2.8}}}]}